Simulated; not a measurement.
{"formula": "Ag2Cd3P10", "space_group": "R3m", "property": "band gap", "method": {"name": "HSE06, without phonons or spin–orbit coupling, but for the values that name the coupling", "program": "dft", "known_error": "In our tests on 80 compounds of Cu or Ag, HSE06 missed the measured gap by 0.35 eV on average, and was usually too narrow."}, "notes": ["HSE06's band edges were sought on its k-mesh, at points where the ground state's bands lie at or near their edges, and where its own levels pointed to a narrower gap. So a place that symmetry doesn't fix is usually taken from those bands, and is only rough.", "Coordinates of k are in the reciprocal axes of the conventional cell."], "structure": {"cell": {"a": 7.642, "c": 18.471}, "sites": [["Ag", "3a", 0, 0, 0], ["Ag", "3a", 0, 0, 0.4004], ["Cd", "9b", 0.1288, 0.8712, 0.8713], ["P", "3a", 0, 0, 0.5343], ["P", "9b", 0.1598, 0.8402, 0.7293], ["P", "9b", 0.1773, 0.8227, 0.2408], ["P", "9b", 0.1782, 0.8218, 0.3592]], "relaxed_in": "r²SCAN", "starting_structure": "a guess, made by putting other elements into another crystal's structure, and relaxing or resizing it with learned potentials"}, "values": {"band_gap_eV": 1.52, "gap_type": "indirect", "valence_top_at": "near k = (0.21, 0.26, 1.45)", "conduction_bottom_at": "zone-boundary point k = (0, 0.5, 1)", "least_direct_gap_eV": 1.69, "least_direct_gap_at": "zone-boundary point k = (0, 0.5, 1)", "band_gap_with_spin_orbit_eV": 1.51}, "ground_state": {"method": "r²SCAN", "program": "dft", "energy_above_hull_meV_per_atom": 0, "band_gap_eV": 1.19, "magnetic_order": "none"}, "notes_on_the_results": {"notes": ["At their nearest, the two edges' k-points lie 0.27 Å⁻¹ apart.", "The gap with spin–orbit coupling is HSE06's, less the 0.01 eV that the coupling takes from the gap in r²SCAN on this structure."]}, "run_times": {"this_property": ["HSE06 single point with band energies (15 atoms, 4×4×4 k-mesh, bands at 1 k-point): 53 s on 16 vCPUs (Intel Xeon).", "r²SCAN+SOC single point with band energies (15 atoms, 3×3×3 k-mesh, with a search for the band edges over many further k-points): 73 s on 16 vCPUs (Intel Xeon).", "Together these used 34 vCPU-minutes.", "Of these, the runs added for a study of the band edges with spin–orbit coupling (methods run: r²SCAN+SOC) used 19 vCPU-minutes.", "A calculation may also rest on runs that weren't added for it."]}}